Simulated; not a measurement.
{"series": "Selective deposition: each precursor on a layer of hexyne [3-hexyne] on bare Co(0001)", "what_changes": "the precursor", "about": "These values are gathered from the members' own records, and the series may have further members that aren't given here. A pair of members is compared in the methods that have both. The methods disagree on it if two put it in opposite orders, each by more than any stated margin, and it's otherwise too close to tell if one is within that margin. Signs are counted likewise. A percentage is null where the mean size is within the margin. Agreement between methods doesn't show that they're right.", "quantities": [{"quantity": "the whole precursor's adsorption energy on the full layer, in eV", "methods_and_checks": ["Plane-wave PAW DFT on slabs in the DFT code. Learned potentials proposed the structures, r²SCAN+rVV10 converged them, and any other method is a single point on those. Energies have no zero-point terms. Each member has the fastest of its searched reactions, by transition-state theory at 250 °C and 10 Pa, so the sort can change along the series. A product can fall back until its by-product leaves, or until a further step uses it up, which is assumed to take a second. An H atom that splits off an arriving molecule on a metal is assumed not to return. The layer is one packing in a small periodic cell, on an ideal slab, and a missing molecule repeats in every cell. A real layer has a range of gaps, and boundaries and dirt, and can spread aside to make room. A co-reactant can also change it, as by hydrolysing a silane's remaining ligands. So these numbers don't say whether a real film grows. No barrier in a layer has been checked against a measurement. Forty cases on layers were searched again, from another seed and with twice the effort. In r²SCAN+rVV10, 76 bound states moved by 0.06 eV on average (5% of the binding), and three were lower by 0.2 to 0.9 eV. 126 reactions' tops moved by 0.15 eV (13% of their mean distance from the gas's level): 12 were lower by 0.2 to 1.3 eV, and 14 higher by 0.2 to 1.0. So the fastest rate at 250 °C moved over a hundredfold on 17 of 75 faces. Both searches share their potentials and their rules for sites, and can miss the same path. These are calculated steps on ideal slabs, and no forecast of whether or where a film grows, even where the methods agree. A rule that we built on such steps called 22 of 50 published cases of selective deposition rightly (44%), where always saying “no selectivity” gets 25."], "members": [{"member": "Hf(NMe₂)₄ [tetrakis(dimethylamido)hafnium]", "r²SCAN+rVV10": -0.76, "rev-vdW-DF2": -0.65, "optB88-vdW": -0.96}, {"member": "HfCl₄ [hafnium tetrachloride]", "r²SCAN+rVV10": -0.42, "rev-vdW-DF2": -0.36, "optB88-vdW": -0.53}, {"member": "MoCl₅ [molybdenum pentachloride]", "note": "It's held by a transfer of charge, with no bond, and so this depends on its coverage.", "r²SCAN+rVV10": -1.82, "rev-vdW-DF2": -1.36, "optB88-vdW": -1.62}, {"member": "MoO₂Cl₂ [dichlorodioxomolybdenum]", "r²SCAN+rVV10": -0.84, "rev-vdW-DF2": -0.38, "optB88-vdW": -0.48}, {"member": "Ru(EtCp)₂ [bis(ethylcyclopentadienyl)ruthenium]", "r²SCAN+rVV10": -0.75, "rev-vdW-DF2": -0.63, "optB88-vdW": -0.9}, {"member": "Ru(tmm)(CO)₃ [tricarbonyl(trimethylenemethane)ruthenium]", "r²SCAN+rVV10": -0.51, "rev-vdW-DF2": -0.41, "optB88-vdW": -0.62}], "agreement": {"margin": 0.1, "all methods": {"on_each_member's_sign": {"agree": 6, "disagree": 0}, "on_each_pair's_order": {"agree": 9, "disagree": 1, "too_close_to_tell": 5}}, "rev-vdW-DF2 against r²SCAN+rVV10": {"on_each_member's_sign": {"agree": 6, "disagree": 0}, "on_each_pair's_order": {"agree": 9, "disagree": 0, "too_close_to_tell": 6}, "mean_difference": 0.218, "mean_absolute_difference_as_percent_of_the_mean_size": 25.7, "mean_absolute_difference_in_changes_between_members_as_percent_of_their_mean_size": 38.6}, "optB88-vdW against r²SCAN+rVV10": {"on_each_member's_sign": {"agree": 6, "disagree": 0}, "on_each_pair's_order": {"agree": 9, "disagree": 1, "too_close_to_tell": 5}, "mean_difference": -0.00167, "mean_absolute_difference_as_percent_of_the_mean_size": 22.2, "mean_absolute_difference_in_changes_between_members_as_percent_of_their_mean_size": 48.1}}}, {"quantity": "the energy of the fastest reaction's top on the full layer, from the reactants, in eV", "methods_and_checks": ["Plane-wave PAW DFT on slabs in the DFT code. Learned potentials proposed the structures, r²SCAN+rVV10 converged them, and any other method is a single point on those. Energies have no zero-point terms. Each member has the fastest of its searched reactions, by transition-state theory at 250 °C and 10 Pa, so the sort can change along the series. A product can fall back until its by-product leaves, or until a further step uses it up, which is assumed to take a second. An H atom that splits off an arriving molecule on a metal is assumed not to return. The layer is one packing in a small periodic cell, on an ideal slab, and a missing molecule repeats in every cell. A real layer has a range of gaps, and boundaries and dirt, and can spread aside to make room. A co-reactant can also change it, as by hydrolysing a silane's remaining ligands. So these numbers don't say whether a real film grows. No barrier in a layer has been checked against a measurement. Forty cases on layers were searched again, from another seed and with twice the effort. In r²SCAN+rVV10, 76 bound states moved by 0.06 eV on average (5% of the binding), and three were lower by 0.2 to 0.9 eV. 126 reactions' tops moved by 0.15 eV (13% of their mean distance from the gas's level): 12 were lower by 0.2 to 1.3 eV, and 14 higher by 0.2 to 1.0. So the fastest rate at 250 °C moved over a hundredfold on 17 of 75 faces. Both searches share their potentials and their rules for sites, and can miss the same path. These are calculated steps on ideal slabs, and no forecast of whether or where a film grows, even where the methods agree. A rule that we built on such steps called 22 of 50 published cases of selective deposition rightly (44%), where always saying “no selectivity” gets 25."], "members": [{"member": "Hf(NMe₂)₄ [tetrakis(dimethylamido)hafnium]", "note": "Hf(NMe₂)₄ → C₈H₂₃HfN₄* + H*, by C–H scission. Its product has a HfC₈H₂₃N₄ with no bond to the face or the layer. Whether that would stay wasn't calculated.", "r²SCAN+rVV10": 1.47, "rev-vdW-DF2": 1.59, "optB88-vdW": 1.33}, {"member": "HfCl₄ [hafnium tetrachloride]", "note": "No attack on the inhibitor was searched, since none of the usual sorts suits it and this precursor. The products of scission of its Hf–Cl bond didn't keep their bonds as DFT relaxed them."}, {"member": "MoCl₅ [molybdenum pentachloride]", "note": "MoCl₅ → MoCl₄* + Cl*. Its top is a constrained structure, and no saddle. Its product has a MoCl₄ with no bond to the face or the layer. Whether that would stay wasn't calculated.", "r²SCAN+rVV10": -1.5, "rev-vdW-DF2": -0.9, "optB88-vdW": -1.17}, {"member": "MoO₂Cl₂ [dichlorodioxomolybdenum]", "note": "No attack on the inhibitor was searched, since none of the usual sorts suits it and this precursor. The products of scission of its Mo–Cl bond didn't keep their bonds as DFT relaxed them. The products of scission of its Mo–O bond didn't keep their bonds as DFT relaxed them."}, {"member": "Ru(EtCp)₂ [bis(ethylcyclopentadienyl)ruthenium]", "note": "Ru(EtCp)₂ → C₁₄H₁₇Ru* + H*, by C–H scission.", "r²SCAN+rVV10": 1.43, "rev-vdW-DF2": 1.46, "optB88-vdW": 1.26}, {"member": "Ru(tmm)(CO)₃ [tricarbonyl(trimethylenemethane)ruthenium]", "note": "Ru(tmm)(CO)₃ → C₇H₅O₃Ru* + H*, by C–H scission.", "r²SCAN+rVV10": 2.06, "rev-vdW-DF2": 2.17, "optB88-vdW": 2.07}], "agreement": {"margin": 0.1, "all methods": {"on_each_member's_sign": {"agree": 4, "disagree": 0}, "on_each_pair's_order": {"agree": 5, "disagree": 0, "too_close_to_tell": 1}}, "rev-vdW-DF2 against r²SCAN+rVV10": {"on_each_member's_sign": {"agree": 4, "disagree": 0}, "on_each_pair's_order": {"agree": 5, "disagree": 0, "too_close_to_tell": 1}, "mean_difference": 0.215, "mean_absolute_difference_as_percent_of_the_mean_size": 13.3, "mean_absolute_difference_in_changes_between_members_as_percent_of_their_mean_size": 16.0}, "optB88-vdW against r²SCAN+rVV10": {"on_each_member's_sign": {"agree": 4, "disagree": 0}, "on_each_pair's_order": {"agree": 5, "disagree": 0, "too_close_to_tell": 1}, "mean_difference": 0.0075, "mean_absolute_difference_as_percent_of_the_mean_size": 10.1, "mean_absolute_difference_in_changes_between_members_as_percent_of_their_mean_size": 15.4}}}, {"quantity": "the whole precursor's adsorption energy on the layer with one molecule missing, in eV", "methods_and_checks": ["Plane-wave PAW DFT on slabs in the DFT code. Learned potentials proposed the structures, r²SCAN+rVV10 converged them, and any other method is a single point on those. Energies have no zero-point terms. Each member has the fastest of its searched reactions, by transition-state theory at 250 °C and 10 Pa, so the sort can change along the series. A product can fall back until its by-product leaves, or until a further step uses it up, which is assumed to take a second. An H atom that splits off an arriving molecule on a metal is assumed not to return. The layer is one packing in a small periodic cell, on an ideal slab, and a missing molecule repeats in every cell. A real layer has a range of gaps, and boundaries and dirt, and can spread aside to make room. A co-reactant can also change it, as by hydrolysing a silane's remaining ligands. So these numbers don't say whether a real film grows. No barrier in a layer has been checked against a measurement. Forty cases on layers were searched again, from another seed and with twice the effort. In r²SCAN+rVV10, 76 bound states moved by 0.06 eV on average (5% of the binding), and three were lower by 0.2 to 0.9 eV. 126 reactions' tops moved by 0.15 eV (13% of their mean distance from the gas's level): 12 were lower by 0.2 to 1.3 eV, and 14 higher by 0.2 to 1.0. So the fastest rate at 250 °C moved over a hundredfold on 17 of 75 faces. Both searches share their potentials and their rules for sites, and can miss the same path. These are calculated steps on ideal slabs, and no forecast of whether or where a film grows, even where the methods agree. A rule that we built on such steps called 22 of 50 published cases of selective deposition rightly (44%), where always saying “no selectivity” gets 25."], "members": [{"member": "Hf(NMe₂)₄ [tetrakis(dimethylamido)hafnium]", "r²SCAN+rVV10": -0.89, "rev-vdW-DF2": -0.71, "optB88-vdW": -1.04}, {"member": "HfCl₄ [hafnium tetrachloride]", "r²SCAN+rVV10": -0.66, "rev-vdW-DF2": -0.55, "optB88-vdW": -0.78}, {"member": "MoCl₅ [molybdenum pentachloride]", "r²SCAN+rVV10": -3.25, "rev-vdW-DF2": -2.36, "optB88-vdW": -2.42}, {"member": "MoO₂Cl₂ [dichlorodioxomolybdenum]", "r²SCAN+rVV10": -2.71, "rev-vdW-DF2": -2.31, "optB88-vdW": -2.4}, {"member": "Ru(EtCp)₂ [bis(ethylcyclopentadienyl)ruthenium]", "r²SCAN+rVV10": -0.82, "rev-vdW-DF2": -0.72, "optB88-vdW": -1.0}, {"member": "Ru(tmm)(CO)₃ [tricarbonyl(trimethylenemethane)ruthenium]", "r²SCAN+rVV10": -0.82, "rev-vdW-DF2": -0.74, "optB88-vdW": -0.71}], "agreement": {"margin": 0.1, "all methods": {"on_each_member's_sign": {"agree": 6, "disagree": 0}, "on_each_pair's_order": {"agree": 10, "disagree": 0, "too_close_to_tell": 5}}, "rev-vdW-DF2 against r²SCAN+rVV10": {"on_each_member's_sign": {"agree": 6, "disagree": 0}, "on_each_pair's_order": {"agree": 11, "disagree": 0, "too_close_to_tell": 4}, "mean_difference": 0.293, "mean_absolute_difference_as_percent_of_the_mean_size": 19.2, "mean_absolute_difference_in_changes_between_members_as_percent_of_their_mean_size": 26.9}, "optB88-vdW against r²SCAN+rVV10": {"on_each_member's_sign": {"agree": 6, "disagree": 0}, "on_each_pair's_order": {"agree": 10, "disagree": 0, "too_close_to_tell": 5}, "mean_difference": 0.133, "mean_absolute_difference_as_percent_of_the_mean_size": 18.6, "mean_absolute_difference_in_changes_between_members_as_percent_of_their_mean_size": 35.6}}}, {"quantity": "the energy of the fastest reaction's top on the layer with one molecule missing, from the reactants, in eV", "methods_and_checks": ["Plane-wave PAW DFT on slabs in the DFT code. Learned potentials proposed the structures, r²SCAN+rVV10 converged them, and any other method is a single point on those. Energies have no zero-point terms. Each member has the fastest of its searched reactions, by transition-state theory at 250 °C and 10 Pa, so the sort can change along the series. A product can fall back until its by-product leaves, or until a further step uses it up, which is assumed to take a second. An H atom that splits off an arriving molecule on a metal is assumed not to return. The layer is one packing in a small periodic cell, on an ideal slab, and a missing molecule repeats in every cell. A real layer has a range of gaps, and boundaries and dirt, and can spread aside to make room. A co-reactant can also change it, as by hydrolysing a silane's remaining ligands. So these numbers don't say whether a real film grows. No barrier in a layer has been checked against a measurement. Forty cases on layers were searched again, from another seed and with twice the effort. In r²SCAN+rVV10, 76 bound states moved by 0.06 eV on average (5% of the binding), and three were lower by 0.2 to 0.9 eV. 126 reactions' tops moved by 0.15 eV (13% of their mean distance from the gas's level): 12 were lower by 0.2 to 1.3 eV, and 14 higher by 0.2 to 1.0. So the fastest rate at 250 °C moved over a hundredfold on 17 of 75 faces. Both searches share their potentials and their rules for sites, and can miss the same path. These are calculated steps on ideal slabs, and no forecast of whether or where a film grows, even where the methods agree. A rule that we built on such steps called 22 of 50 published cases of selective deposition rightly (44%), where always saying “no selectivity” gets 25."], "members": [{"member": "Hf(NMe₂)₄ [tetrakis(dimethylamido)hafnium]", "note": "Hf(NMe₂)₄ → C₈H₂₃HfN₄* + H*, by C–H scission.", "r²SCAN+rVV10": 0.16, "rev-vdW-DF2": 0.21, "optB88-vdW": -0.07}, {"member": "HfCl₄ [hafnium tetrachloride]", "note": "HfCl₄ → HfCl₃* + Cl*. Its top is a constrained structure, and no saddle.", "r²SCAN+rVV10": -0.62, "rev-vdW-DF2": -0.35, "optB88-vdW": -0.59}, {"member": "MoCl₅ [molybdenum pentachloride]", "note": "MoCl₅ → MoCl₄* + Cl*. It rises to its products."}, {"member": "MoO₂Cl₂ [dichlorodioxomolybdenum]", "note": "MoO₂Cl₂ → its products* (Mo–Cl parted). It's taken to have no barrier, which DFT didn't test."}, {"member": "Ru(EtCp)₂ [bis(ethylcyclopentadienyl)ruthenium]", "note": "Ru(EtCp)₂ → C₁₄H₁₇Ru* + H*, by C–H scission.", "r²SCAN+rVV10": 0.2, "rev-vdW-DF2": 0.26, "optB88-vdW": 0.03}, {"member": "Ru(tmm)(CO)₃ [tricarbonyl(trimethylenemethane)ruthenium]", "note": "Ru(tmm)(CO)₃ → C₇H₅O₃Ru* + H*, by C–H scission.", "r²SCAN+rVV10": 0.23, "rev-vdW-DF2": 0.2, "optB88-vdW": 0.09}], "agreement": {"margin": 0.1, "all methods": {"on_each_member's_sign": {"agree": 1, "disagree": 0, "too_close_to_tell": 3}, "on_each_pair's_order": {"agree": 3, "disagree": 0, "too_close_to_tell": 3}}, "rev-vdW-DF2 against r²SCAN+rVV10": {"on_each_member's_sign": {"agree": 4, "disagree": 0}, "on_each_pair's_order": {"agree": 3, "disagree": 0, "too_close_to_tell": 3}, "mean_difference": 0.0875, "mean_absolute_difference_as_percent_of_the_mean_size": 33.9, "mean_absolute_difference_in_changes_between_members_as_percent_of_their_mean_size": 35.1}, "optB88-vdW against r²SCAN+rVV10": {"on_each_member's_sign": {"agree": 1, "disagree": 0, "too_close_to_tell": 3}, "on_each_pair's_order": {"agree": 3, "disagree": 0, "too_close_to_tell": 3}, "mean_difference": -0.128, "mean_absolute_difference_as_percent_of_the_mean_size": 47.1, "mean_absolute_difference_in_changes_between_members_as_percent_of_their_mean_size": 31.3}}}]}